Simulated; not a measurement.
{"material": "amorphous As₂₇Ge₉Te₆₄", "family": "chalcogenide glasses", "design": {"Ge": 9, "As": 27, "Sb": 0, "Si": 0, "Ga": 0, "chalcogens": {"Te": 100}}, "nominal_atomic_percent": {"As": 27, "Ge": 9, "Te": 64.0}, "method": "One small cell of this glass, which a learned potential quenched from the melt. r²SCAN-D3 in the DFT code relaxed the atoms without spin, in a cell whose volume the potential had set, and HSE06 was run on the result. A gap lies between a cell's highest filled and lowest empty levels at Γ. The gap without tail states leaves about four orbitals per hundred atoms out of each band. The formation energy is from the elements' crystals, with no correction. The quench is many orders of magnitude faster than any real melt's, and the glass has no hydrogen or pores, so a deposited film may be denser or lighter. This composition may crystallise or unmix when it is really melted. In tests r²SCAN-D3 lowered the potential's resting cells by 20 to 75 meV/atom, so the potential's structures are approximate.", "check_against_measurements": "None of these values has been checked against measurements.", "atoms_in_the_cell": {"As": 22, "Ge": 7, "Te": 52}, "shows_crystalline_order": false, "formation_energy_ev_per_atom": 0.103, "r2scan_gap_ev": 0.561, "r2scan_gap_without_tail_states_ev": 0.898, "hse06_gap_ev": 0.866, "hse06_gap_without_tail_states_ev": 1.243, "relaxation": {"converged": true, "steps": 21, "energy_change_ev": -2.928, "largest_force_left_ev_per_angstrom": 0.037}, "structure_from_the_learned_potential": {"cubic_cell_side_angstrom": 13.965, "positions_angstrom": {"As": [[10.667, 0.7, 10.59], [6.687, 2.073, 1.444], [9.403, 3.314, 8.544], [1.796, 3.952, 9.773], [3.261, 0.76, 10.399], [6.241, 1.085, 8.303], [8.876, 5.084, 0.957], [4.03, 9.5, 0.711], [4.6, 5.939, 7.874], [9.198, 11.046, 12.812], [0.927, 10.594, 9.202], [12.48, 11.018, 0.422], [12.263, 5.021, 12.37], [2.903, 13.282, 13.633], [12.096, 8.724, 1.399], [10.933, 2.96, 12.909], [9.982, 10.059, 6.704], [12.318, 5.098, 9.879], [12.407, 3.779, 6.195], [7.512, 4.019, 2.785], [10.227, 0.041, 0.705], [10.15, 11.544, 1.088]], "Ge": [[9.581, 1.32, 7.035], [12.528, 13.209, 11.247], [2.811, 1.114, 1.437], [7.667, 10.194, 4.225], [6.383, 9.395, 8.834], [6.94, 3.451, 8.204], [11.357, 8.652, 5.192]], "Te": [[8.386, 0.389, 2.566], [0.696, 6.241, 10.467], [11.731, 10.702, 11.775], [8.406, 3.636, 12.736], [4.38, 12.191, 6.039], [7.023, 8.132, 11.061], [2.211, 4.961, 7.349], [0.631, 2.566, 12.647], [2.032, 7.669, 2.672], [5.866, 6.354, 13.911], [11.106, 3.734, 1.472], [6.654, 11.901, 9.537], [10.759, 7.207, 12.605], [7.259, 0.79, 5.9], [2.708, 3.469, 0.27], [2.34, 11.391, 1.391], [9.578, 11.855, 4.816], [3.094, 8.379, 5.729], [8.829, 13.698, 12.356], [8.247, 8.633, 2.211], [6.433, 10.71, 0.546], [0.289, 13.193, 9.307], [5.464, 11.399, 3.598], [5.287, 5.405, 2.487], [1.035, 10.038, 11.772], [10.103, 13.176, 8.516], [3.787, 8.79, 8.548], [3.364, 6.432, 12.659], [0.579, 0.901, 2.814], [4.775, 1.316, 3.12], [12.964, 9.948, 3.595], [7.634, 8.689, 6.494], [1.965, 10.9, 5.607], [5.373, 1.781, 11.623], [3.918, 12.169, 9.912], [9.399, 7.033, 10.171], [13.129, 7.462, 6.713], [6.087, 4.649, 6.07], [3.825, 9.248, 11.916], [5.532, 13.321, 13.381], [0.239, 7.379, 0.544], [12.946, 5.273, 4.008], [1.744, 4.898, 3.808], [12.586, 9.259, 8.776], [11.402, 1.55, 5.191], [9.895, 6.929, 3.801], [13.534, 0.03, 13.532], [5.5, 4.602, 10.047], [3.694, 1.46, 7.882], [10.08, 4.968, 6.652], [13.394, 2.73, 9.293], [1.568, 2.189, 5.023]]}}, "structure_relaxed_by_dft": {"cubic_cell_side_angstrom": 13.965, "positions_angstrom": {"As": [[10.737, 0.691, 10.539], [6.519, 2.346, 1.416], [9.627, 3.474, 8.35], [2.035, 3.988, 9.747], [3.275, 0.475, 10.325], [6.633, 0.993, 8.58], [8.846, 5.128, 0.853], [3.788, 9.464, 1.041], [4.703, 5.77, 7.149], [8.758, 11.204, 12.788], [1.0, 10.332, 9.365], [12.141, 11.19, 0.341], [12.477, 4.859, 12.266], [2.82, 13.425, 13.692], [11.926, 8.95, 1.496], [10.91, 2.971, 12.708], [9.737, 9.746, 6.718], [12.577, 5.278, 9.835], [12.297, 4.058, 5.972], [7.637, 4.079, 2.789], [9.958, 0.272, 0.536], [9.837, 11.778, 1.023]], "Ge": [[9.771, 1.399, 6.983], [12.589, 13.145, 11.289], [2.647, 1.152, 1.584], [7.53, 10.058, 3.994], [6.76, 9.04, 9.174], [7.116, 3.418, 8.242], [11.355, 8.587, 5.152]], "Te": [[8.021, 0.355, 2.273], [0.978, 6.345, 10.414], [11.752, 10.674, 11.718], [8.393, 3.796, 12.57], [4.531, 12.532, 5.778], [7.415, 8.071, 11.727], [2.24, 4.755, 7.203], [0.528, 2.21, 12.314], [2.13, 8.051, 2.567], [5.73, 6.258, 0.118], [11.082, 3.742, 1.241], [6.744, 11.735, 9.621], [11.061, 7.034, 12.561], [7.382, 0.763, 6.055], [1.68, 3.418, 0.618], [2.236, 11.524, 1.455], [9.336, 11.685, 5.005], [3.388, 8.66, 6.466], [8.643, 13.848, 12.122], [8.017, 8.875, 1.64], [6.481, 10.731, 0.102], [0.264, 12.887, 9.266], [5.331, 11.297, 3.419], [5.603, 5.732, 2.898], [0.682, 9.794, 11.955], [10.218, 13.195, 8.441], [4.058, 8.538, 9.166], [3.128, 5.976, 12.976], [0.702, 0.57, 3.23], [4.672, 1.631, 3.135], [12.717, 10.26, 3.567], [7.469, 8.522, 6.129], [2.212, 11.109, 6.109], [5.028, 1.841, 11.752], [4.03, 11.905, 10.251], [9.587, 7.233, 10.216], [13.367, 7.443, 6.417], [6.041, 3.852, 5.893], [3.429, 8.784, 12.413], [5.475, 13.699, 13.531], [0.123, 7.515, 0.774], [13.025, 5.475, 3.804], [1.895, 4.688, 3.891], [12.745, 9.037, 8.68], [11.532, 1.634, 5.097], [10.191, 6.944, 3.514], [13.432, 13.902, 13.695], [5.707, 5.254, 9.497], [4.133, 1.292, 7.982], [9.859, 5.053, 6.22], [13.619, 2.917, 9.104], [1.632, 2.302, 5.287]]}}, "run_times": ["a learned potential's quench at 0.5 K/ps in LAMMPS, 4 melts to a run, 4 runs (400 atoms): 4,526 to 5,447 s each on 4 vCPUs (AMD EPYC, Intel Xeon).", "a learned potential's quench of 6 small cells in LAMMPS (81 atoms): 200 s on 4 vCPUs (AMD EPYC).", "r²SCAN-D3 relaxation, 6 runs (81 to 82 atoms): 174 to 308 s each on 16 vCPUs (AMD EPYC, Intel Xeon).", "r²SCAN-D3 single point, 6 runs (81 to 82 atoms): 12 to 28 s each on 16 vCPUs (AMD EPYC, Intel Xeon).", "HSE06 single point, 6 runs (81 to 82 atoms): 34 to 125 s each on 16 vCPUs (AMD EPYC, Intel Xeon)."]}